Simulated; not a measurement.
{"reaction": "RuF5 + Si2Cl6 → Ru(SiCl3)F4 + SiCl3F", "what": "Silylation in the gas: F on Ru changes places with SiCl3 on the Si of Si2Cl6.", "about": "One reaction of two uncharged molecules in the gas. The first is a precursor for atomic layer or chemical vapour deposition, a fragment of one or the product of its earlier exchanges, and the other a co-reactant, etchant, by-product or radical that it may meet. Such reactions run where doses overlap, and are only analogues of those on a surface. The reaction was listed by rule, so the same pair may react faster in another way, and its molecules may never have been made. Each is taken as a monomer, though some, such as BH3 and many of Al's, dimerise. Formulas show which atoms are joined, and no multiple bonds.", "method": {"program": "PySCF 2.15.1, in Gaussian basis sets with density fitting. Elements beyond Kr have scalar-relativistic core potentials, and lighter ones no relativity.", "search": "The learned potential OrbMol-v2 searched each molecule's shapes, conformers and spins. It sought the path from random guesses with the bonds half made, and by drawing the free molecules together, and followed each saddle down on both sides. Isomers of one complex are taken to interconvert freely.", "structures": "The lowest few forms of each molecule and the lowest path's saddles were relaxed in ωB97X-D3(BJ), in def2-TZVP with def2-SVP on C and H. So were that path's intermediates, and the reactants' complex and the deepest one where the potential binds them by over 34 kJ/mol, in one whole spin. That functional also gave the harmonic vibrations (by finite differences), the dipoles, the Mayer bond orders and the Hirshfeld charges, whose free atoms are spherical, spin-restricted Hartree–Fock ones. A structure that is marked as repeated is ωB97X-V's instead, as are its vibrations.", "energies": "Single points on those structures in def2-TZVPD, with no counterpoise correction. ωB97M-V is the main method, and each molecule has the spin that is lowest in it. Open shells are unrestricted, and so is a singlet saddle, pair's complex or molecule with a partly filled d shell, where ωB97X-D3(BJ) finds that lower. Those states were tested for stability only in that functional, from which the others start. The d⁰ molecules of Cr, Ru and Os were tested too, unless a doubt says otherwise, but are taken as open shells only where all four functionals prefer that by 8 kJ/mol or more, since exact exchange favours it. Other singlet molecules are restricted and untested. r²SCAN has no exact exchange, and usually puts barriers too low. Spin–orbit coupling is left out, but for the levels of free O, OH and halogen atoms, which are from separate first-order PBE0 runs in our DFT code.", "CCSD(T)": "On restricted Hartree–Fock orbitals with a frozen core, in def2-TZVPP, plus MP2's change on going to def2-QZVPP. It isn't extrapolated to a complete basis. Transition metals' outer s and p shells, and the d shells of Ga to Br and In to I, are correlated in these valence bases with no counterpoise correction, which overbinds their saddles and complexes (by up to 26 kJ/mol, or 39%, in a few tests in MP2).", "thermal_terms": "Ideal gases at 1 bar, of rigid rotors with unscaled harmonic vibrations, each in one conformer. The entropy of modes under about 100 cm⁻¹ is damped by Grimme's formula. All the methods share these terms."}, "known_errors": ["Against measurements on small molecules, ωB97M-V missed three of our five marks. Its reaction enthalpies are off by 7 kJ/mol on average (8%) in 27 cases with no transition metal, which passed, and by 20 (24%) in 14 with one, which missed. Its 16 rates of abstraction are off threefold on average, which passed. Its 12 other rates are off twentyfold, and their changes between like cases by 106%, which missed. The worst are its only two of transition metals: Ti(NMe2)4 with NH3 is ten million times too slow, for no known reason, and Fe(CO)4 with H2, which changes spin, 20,000 times too fast. Its 20 activation energies are off by 7 kJ/mol (42%), which missed. In that order CCSD(T), which lacks that Ti case, is off by 6%, 16%, elevenfold, eightfold and 21%. Four more cases have no calculated rate. Nearly all the rates are of silanes and germanes, and none is of Mo, W, Ru, Rh or Ir, nor of an exchange between centres, a silylation, an addition to an oxo or a transfer of O.", "In 47 random cases with a rate, most of them small, a separate search from other random starts gave one over ten times higher in 1 (2%), by 300,000 times, and over ten times lower in 2.", "DFT refines only the potential's lowest saddle for a stage, unless that fails. "], "molecules": {"RuF5": {"spin": "quartet", "reacting_bonds": ["Ru–F 1.83 Å, order 0.89"], "charges_e": ["Ru +1.02"], "dipole_D": 0.68, "symmetry_number": 4}, "Si2Cl6": {"spin": "singlet", "reacting_bonds": ["Si–Si 2.31 Å, order 0.90"], "charges_e": ["Si +0.24"], "dipole_D": 0.0, "symmetry_number": 6}, "Ru(SiCl3)F4": {"spin": "quartet", "reacting_bonds": ["Ru–Si 2.44 Å, order 0.81"], "charges_e": ["Ru +0.74"], "dipole_D": 2.36, "symmetry_number": 4}, "SiCl3F": {"spin": "singlet", "reacting_bonds": ["Si–F 1.58 Å, order 1.18"], "charges_e": ["Si +0.42"], "dipole_D": 0.54, "symmetry_number": 3}}, "reaction_enthalpy_at_298_K_kJ_mol": {"ωB97M-V": -309.8, "PW6B95-D3(BJ)": -292.7, "PBE0-D3(BJ)": -274.3, "r²SCAN-D4": -262.6, "CCSD(T)": -312.8, "range": "50.2 kJ/mol, 17% of their mean size", "signs": "agree"}, "of_which_zero_point_kJ_mol": 0.9, "reaction_entropy_at_298_K_J_mol_K": 7.7, "ωB97M-V_reaction_free_energy_at_1_bar_kJ_mol": {"100 °C": -312.8, "200 °C": -313.7, "300 °C": -314.7, "400 °C": -315.6}, "paths": [{"whole_spin": "quartet", "tries": 192, "path": "The lowest found, which DFT didn't confirm whole, so it has no rate. A lower one may exist.", "stages": [{"no_saddle_in_DFT": "The potential has one between the reactants' complex and an intermediate that of the reacting bonds has only the old Ru–F and the new Si–F. DFT converged one from it, but its descents didn't reach those minima.", "electronic_energy_of_the_potentials_saddle_over_the_free_reactants_kJ_mol": {"ωB97M-V": -21.0, "PW6B95-D3(BJ)": -28.8, "PBE0-D3(BJ)": -13.2, "r²SCAN-D4": -34.0, "range": "20.8 kJ/mol, 86% of their mean size", "signs": "agree"}}, {"repeated": "So it was repeated in ωB97X-V, which gave any structure and vibrations here.", "no_saddle_in_DFT": "The potential has one between an intermediate that of the reacting bonds has only the old Ru–F and the new Si–F and the products' complex. DFT converged one from it, but its descents didn't reach those minima.", "electronic_energy_of_the_potentials_saddle_over_the_free_reactants_kJ_mol": {"ωB97M-V": -122.1, "PW6B95-D3(BJ)": -115.4, "PBE0-D3(BJ)": -84.4, "r²SCAN-D4": -67.6, "range": "54.5 kJ/mol, 56% of their mean size", "signs": "agree"}}], "lowest_complexes_found": [{"what": "the products' complex", "enthalpy_over_the_free_reactants_at_298_K_kJ_mol": {"ωB97M-V": -325.4, "PW6B95-D3(BJ)": -311.5, "PBE0-D3(BJ)": -288.3, "r²SCAN-D4": -277.6, "range": "47.8 kJ/mol, 16% of their mean size", "signs": "agree"}, "entropy_at_298_K_J_mol_K": -148.7, "parting": ["Ru–F 3.69 Å, order 0.00", "Si–Si 4.83 Å, order 0.00"], "forming": ["Ru–Si 2.44 Å, order 0.80", "Si–F 1.58 Å, order 1.14"], "charge_on_the_first_reactants_atoms_e": -0.39, "spin_on_them": 3.05}, {"what": "an intermediate that of the reacting bonds has only the old Ru–F and the new Si–F", "enthalpy_over_the_free_reactants_at_298_K_kJ_mol": {"ωB97M-V": -161.4, "PW6B95-D3(BJ)": -142.0, "PBE0-D3(BJ)": -111.6, "r²SCAN-D4": -90.8, "range": "70.6 kJ/mol, 56% of their mean size", "signs": "agree"}, "entropy_at_298_K_J_mol_K": -152.3, "parting": ["Ru–F 2.22 Å, order 0.17", "Si–Si 5.71 Å, order 0.00"], "forming": ["Ru–Si 3.46 Å, order 0.00", "Si–F 1.63 Å, order 0.91"], "other_bonds_between_the_two": ["Ru–Cl 2.49 Å, order 0.48"], "charge_on_the_first_reactants_atoms_e": -0.43, "spin_on_them": 2.05}, {"what": "the reactants' complex", "enthalpy_over_the_free_reactants_at_298_K_kJ_mol": {"ωB97M-V": -77.6, "PW6B95-D3(BJ)": -78.2, "PBE0-D3(BJ)": -70.5, "r²SCAN-D4": -79.7, "range": "9.2 kJ/mol, 12% of their mean size", "signs": "agree"}, "entropy_at_298_K_J_mol_K": -173.5, "parting": ["Ru–F 1.86 Å, order 0.74", "Si–Si 2.33 Å, order 0.89"], "forming": ["Ru–Si 3.67 Å, order 0.00", "Si–F 3.01 Å, order 0.00"], "other_bonds_between_the_two": ["Ru–Cl 2.48 Å, order 0.53"], "charge_on_the_first_reactants_atoms_e": -0.22, "spin_on_them": 2.99}]}], "doubts": ["Some of these results are doubtful; see the notes after them."], "notes_on_the_results": {"doubts": ["In ωB97X-D3(BJ) Ru(SiCl3)F4 has a quartet form at least 139 kJ/mol lower, in which a new Si–F bond has formed and a ligand has left the Ru, so it may not last."]}, "run_times": ["search over shapes, conformers and spins, with the learned potential OrbMol-v2, 4 runs (5 to 9 atoms): 20 to 43 s each on 4 vCPUs (AMD EPYC).", "ωB97X-D3(BJ) relaxations and vibrations, and single points in four functionals, in PySCF, 2 runs (6 to 9 atoms): 3,208 to 4,537 s each on 16 vCPUs (AMD EPYC, Intel Xeon).", "ωB97X-D3(BJ) relaxations and vibrations, and single points in four functionals, in PySCF, 2 runs (5 to 8 atoms): 98 to 576 s each on 8 vCPUs (AMD EPYC).", "search for a reaction's path, with the learned potential OrbMol-v2, 2 runs (14 atoms): 414 to 640 s each on 16 vCPUs (AMD EPYC).", "ωB97X-D3(BJ) saddle search and vibrations, and single points in four functionals, in PySCF, 2 runs (14 atoms): 18,689 to 39,491 s each on 32 vCPUs (AMD EPYC).", "ωB97X-V saddle search and vibrations, and single points in four functionals, in PySCF (14 atoms): 38,700 s on 32 vCPUs (Intel Xeon).", "ωB97X-D3(BJ) relaxation of a complex, its vibrations, and single points in four functionals, in PySCF, 3 runs (14 atoms): 5,367 to 15,720 s each on 32 vCPUs (AMD EPYC).", "CCSD(T) in a triple-zeta basis, and MP2 in that and a quadruple-zeta one, in PySCF, 2 runs (6 to 8 atoms): 1,452 to 1,750 s each on 16 vCPUs (AMD EPYC).", "CCSD(T) in a triple-zeta basis, and MP2 in that and a quadruple-zeta one, in PySCF (9 atoms): 14,455 s on 32 vCPUs (AMD EPYC).", "CCSD(T) in a triple-zeta basis, and MP2 in that and a quadruple-zeta one, in PySCF (5 atoms): 212 s on 8 vCPUs (AMD EPYC)."]}